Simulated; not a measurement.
{"material": "Pm-3m MgAg(110) on P6₃/mmc AgCoO₂(10-14)", "family": "metals on semiconductors and insulators", "design": {"substrate": "AgCoO2", "film": "MgAg", "fit": 1}, "method": "One abrupt interface between two stoichiometric slabs in vacuum, at 0 K, with the film strained to the substrate. Indices are on the axes of each space group's standard setting. Each crystal was relaxed beforehand in r²SCAN+rVV10 in VASP. The learned potential PET-MAD ranked its faces and endings, and with D3 chose the arrangement, and but for magnetic metals and some other magnets set the film's thinning and inner displacements and each slab's far face, which DFT holds as they are. r²SCAN+rVV10 in our DFT code (PAW, 480 eV, dipole correction) relaxed up to 6 Å on each side of the interface, and the same atoms of each slab alone, for up to three pairs of endings. The values are those of the pair with the highest work of separation less the cost of its two cuts, which is the potential's less what the bare slabs gain in DFT. Band edges are those of the unstrained bulk crystals in HSE06, plus any spin–orbit shift from r²SCAN in VASP, lined up by the atoms' potentials in each slab's middle, and followed to the interface along any field there.", "check_against_measurements": {"summary": "The barriers were compared with published measurements on 249 pairs, whatever face was measured and with a pair's two barriers related by its measured gap, and were 0.45 eV off for electrons and 0.53 for holes (root mean square), with the largest misses on wide gaps. Their differences between two substrates under one metal beat predicting none, though for electrons only narrowly without the gaps of over 5 eV, but those between two metals on one substrate didn't: they were 0.44 eV off against 0.38, though 70% of those measured at 0.2 eV or more had the right sign. The works were compared with those of 62 pairs, mostly from liquid drops on ceramics or glass and then raised by 28% (the median by which the solid metals' calculated surface energies exceed their liquids' measured surface tensions), and were 0.76 J/m² too high on average, most of all on nitrides, SiC and diamond, and their differences were worse than predicting none (1.04 against 0.54 J/m²). The dipole is unchecked. Where two metals' barriers were calculated to differ by 0.65 eV or more, the measured difference was typically a third of that, so a ranking of metals is the calculation's, and may not hold in real contacts. The 25 electron barriers that were calculated at 0.6 eV or less, with 1.5 eV or more for holes, were 0.5 eV too low on average. About a fifth of the library was added after this comparison: most of its magnets, ordered alloys and semimetals, every crystal of over 24 atoms, and those with Pr, Nd or a noble gas. Eleven electron barriers with those metals, seven of them Cr's, were then 0.77 eV off, or 0.43 without Cr on BN, which was 2.2 eV too low. Three more were stopped unfinished.", "properties": {"electron barrier": {"bar": "missed, with an error in a change of substrate of 0.63 eV, against a bar of 0.40 and 1.31 for predicting no change", "least_change_taken_as_resolved": "0.65 eV"}, "hole barrier": {"bar": "missed, with an error in a change of substrate of 0.80 eV, against a bar of 0.40 and 1.71 for predicting no change", "least_change_taken_as_resolved": "0.8 eV"}}, "failed": {"a barrier's change between two metals on one substrate": "an error of 0.44 eV, against a bar of 0.40 and 0.38 for predicting no change", "work of separation": "an error in a change of 1.04 J/m², against a bar of 0.45 and 0.54 for predicting no change"}}, "known_limit": "Against measurements of liquid metals on crystals with a gap, this method's works of separation did worse than predicting no change. They are those of ideal, clean faces, and can be many times the measured ones, above all on diamond, SiC and nitrides.", "warnings": ["Nothing tests how far the two crystals would react in time, or whether this interface could be grown. Other faces, endings or oxygen contents can give very different values."], "caution": "Some of these results are doubtful; see the notes after them.", "substrate": {"formula": "AgCoO2", "space_group": "P6_3/mmc", "lattice_lengths_A": [2.853, 2.853, 12.242], "face": "(10-14)", "cells_in_the_ending": 1, "outer_planes_before_relaxing": "O, Ag at 0.6 Å, Co₂O₂ at 1.2 Å, AgO at 1.9 Å", "on_the_relaxed_bare_face": "each element's outermost atom lies at a depth of 0.0 Å for O, 0.4 Å for Ag and 1.1 Å for Co", "hse06_gap_eV": 2.8, "r2scan_rvv10_gap_without_spin_orbit_coupling_eV": 1.12, "spin_orbit_coupling_included": true, "bare_ionisation_energy_eV": 6.92, "bare_electron_affinity_eV": 4.13}, "film": {"formula": "MgAg", "space_group": "Pm-3m", "lattice_lengths_A": [3.286, 3.286, 3.286], "face": "(110)", "cells_in_the_ending": 1, "outer_planes_before_relaxing": "MgAg, MgAg at 2.3 Å", "on_the_relaxed_bare_face": "each element's outermost atom lies at a depth of 0.0 Å for Mg and 0.2 Å for Ag", "note": "The lattice lengths are the unstrained crystal's, and the bare levels the strained film's.", "bare_work_function_eV": 4.19}, "fit": "6 cells of MgAg(110) on 2 of AgCoO₂(10-14), with [1-11] along [1-210], in 89.8 Å² and 252 atoms; the film is strained by +0.3% and −2.3% in the plane and +0.9% along its normal", "values": {"electron_barrier_eV": 1.1, "hole_barrier_eV": 1.7, "work_of_separation_J_per_m2": 2.77, "shortest_distance_across_A": 1.92, "interface_dipole_eV": -1.04}, "standard_errors": {}, "definitions": {"electron_barrier_eV": "The substrate's conduction edge less the Fermi level.", "hole_barrier_eV": "The Fermi level less the substrate's valence edge.", "work_of_separation_J_per_m2": "The energy to part the interface into two relaxed slabs, with the film still strained.", "shortest_distance_across_A": "The shortest distance between an atom of the substrate and one of the film.", "interface_dipole_eV": "How far joining raises the film's levels against the substrate's, from where a common vacuum level puts them."}, "search": ["the learned potential PET-MAD, with D3's dispersion, relaxed 32 placings of 2 pairs of endings, and has a work of separation of 2.87 J/m² for this one", "AgCoO₂ ends, before relaxing and in one cell of its face, in O, Ag at 0.6 Å, Co₂O₂ at 1.2 Å, AgO at 1.9 Å", "MgAg ends, before relaxing and in one cell of its face, in MgAg, MgAg at 2.3 Å"], "other_endings": ["in the same DFT with AgCoO₂ ending in AgO, Co₂O₂ at 1.3 Å, AgO at 1.9 Å, AgO at 2.5 Å, which ranks 0.20 J/m² behind: electron barrier 1.19 eV, hole barrier 1.61 eV, dipole −1.09 eV and work of separation 2.40 J/m², with a bare ionisation energy of 6.88 eV for AgCoO₂ and Mg–O nearest across (its joined cell's furthest atom, of Ag, moved 1.95 Å; less sure, for states deep in a bare slab's gap, a rearranged joined cell, a rearranged bare slab and the start of a reaction or of mixing)"], "bonding": "shortest distance across 1.92 Å (Mg–O, the film's atom first); contacts within 1.17 times their covalent radii and 0.7 Å of both atoms' shortest: Mg–O 8.9 per nm² at 1.92–2.13 Å, Mg–Co 4.5 per nm² at 2.46–2.65 Å, Mg–Ag 2.2 per nm² at 2.62–2.73 Å, Ag–Ag 7.8 per nm² at 2.71–3.32 Å, Ag–Co 2.2 per nm² at 2.77–2.86 Å", "structure": {"cell_A": [[5.706, 0.0, 0.0], [0.0, 15.733, 0.0], [0.0, 0.0, 48.0]], "symbols": "O Ag O Co Co O Ag O O Ag O Co Co O Ag O O Ag O Co Co O Ag O O Ag O Co Co O Ag O O Ag O Co Co O Ag O O Ag O Co Co O Ag O O Ag O Co Co O Ag O O Ag O Co Co O Ag O O Ag O Co Co O Ag O O Ag O Co Co O Ag O O Ag O Co Co O Ag O O Ag O Co Co O Ag O O Ag O Co Co O Ag O O Ag O Co Co O Ag O O Ag O Co Co O Ag O O Ag O Co Co O Ag O O Ag O Co Co O Ag O O Ag O Co Co O Ag O O Ag O Co Co O Ag O O Ag O Co Co O Ag O O Ag O Co Co O Ag O O Ag O Co Co O Ag O O Ag O Co Co O Ag O O Ag O Co Co O Ag O Mg Ag Mg Ag Mg Ag Mg Ag Mg Ag Mg Ag Mg Ag Mg Ag Mg Ag Mg Ag Mg Ag Mg Ag Mg Ag Mg Ag Mg Ag Mg Ag Mg Ag Mg Ag Mg Ag Mg Ag Mg Ag Mg Ag Mg Ag Mg Ag Mg Ag Mg Ag Mg Ag Mg Ag Mg Ag Mg Ag", "substrate_atoms": 192, "positions_from_the_learned_potential_A": [[5.7, 14.41, 7.0], [1.42, 2.05, 7.36], [5.7, 5.33, 8.05], [1.43, 14.37, 8.09], [1.42, 6.5, 8.19], [5.7, 7.74, 8.16], [1.42, 11.06, 8.61], [1.43, 0.35, 8.77], [5.71, 14.15, 9.38], [5.7, 3.61, 9.23], [1.43, 6.84, 9.99], [5.7, 0.19, 10.01], [5.7, 8.09, 9.99], [1.43, 9.32, 10.03], [5.7, 12.48, 10.6], [5.7, 2.0, 10.64], [1.43, 15.73, 11.24], [1.42, 5.14, 11.24], [0.0, 8.39, 11.88], [1.42, 1.77, 11.89], [1.43, 9.63, 11.9], [2.85, 10.88, 11.94], [1.42, 14.07, 12.53], [1.43, 3.54, 12.58], [2.85, 1.54, 13.13], [0.0, 6.73, 13.17], [1.43, 9.92, 13.77], [0.0, 3.32, 13.81], [0.0, 11.18, 13.81], [1.43, 12.45, 13.85], [2.85, 15.64, 14.45], [0.0, 5.1, 14.49], [1.43, 3.09, 15.06], [1.43, 8.29, 15.09], [0.0, 11.47, 15.7], [1.43, 4.87, 15.73], [1.43, 12.74, 15.73], [2.85, 14.0, 15.77], [1.43, 1.45, 16.38], [1.43, 6.65, 16.41], [2.85, 4.64, 16.98], [0.0, 9.84, 17.02], [1.43, 13.03, 17.62], [0.0, 6.42, 17.66], [-0.0, 14.29, 17.66], [1.43, 15.55, 17.7], [2.85, 3.01, 18.3], [0.0, 8.2, 18.34], [1.43, 6.19, 18.9], [1.43, 11.39, 18.94], [0.0, 14.58, 19.54], [1.43, 7.97, 19.58], [1.43, 0.11, 19.58], [2.85, 1.37, 19.62], [1.43, 4.56, 20.22], [1.43, 9.75, 20.26], [2.85, 7.74, 20.82], [0.0, 12.94, 20.86], [1.43, 0.4, 21.46], [-0.0, 9.53, 21.5], [0.0, 1.66, 21.5], [1.43, 2.92, 21.54], [2.85, 6.11, 22.14], [0.0, 11.31, 22.18], [1.43, 9.3, 22.74], [1.43, 14.49, 22.78], [0.0, 1.95, 23.39], [1.43, 11.08, 23.42], [1.43, 3.21, 23.42], [2.85, 4.47, 23.46], [1.43, 7.66, 24.07], [1.43, 12.86, 24.1], [2.85, 10.85, 24.67], [0.01, 0.32, 24.69], [1.42, 3.53, 25.29], [0.0, 12.63, 25.34], [5.69, 4.77, 25.35], [1.41, 6.01, 25.38], [2.85, 9.2, 25.99], [0.01, 14.4, 25.97], [1.44, 12.42, 26.59], [1.44, 1.97, 26.59], [5.68, 5.0, 27.24], [1.44, 14.23, 27.21], [1.4, 6.26, 27.25], [2.83, 7.53, 27.3], [1.44, 10.74, 27.93], [1.44, 0.29, 27.79], [2.87, 14.13, 28.45], [0.02, 3.02, 28.87], [1.39, 6.51, 29.11], [0.03, 0.19, 29.0], [5.65, 7.74, 29.19], [1.3, 9.06, 29.32], [2.98, 12.35, 29.74], [1.45, 0.18, 30.37], [2.85, 14.41, 7.0], [4.27, 2.05, 7.36], [2.85, 5.33, 8.05], [4.28, 14.37, 8.09], [4.28, 6.5, 8.19], [2.85, 7.74, 8.16], [4.28, 11.06, 8.61], [4.28, 0.35, 8.77], [2.85, 14.15, 9.38], [2.85, 3.61, 9.23], [4.28, 6.84, 9.99], [2.85, 0.19, 10.01], [2.85, 8.09, 9.99], [4.28, 9.32, 10.03], [2.85, 12.48, 10.6], [2.85, 2.0, 10.64], [4.28, 15.73, 11.24], [4.28, 5.14, 11.24], [2.85, 8.39, 11.88], [4.28, 1.77, 11.89], [4.28, 9.63, 11.9], [0.0, 10.88, 11.94], [4.28, 14.07, 12.53], [4.28, 3.54, 12.58], [5.71, 1.54, 13.13], [2.85, 6.73, 13.17], [4.28, 9.92, 13.77], [2.85, 3.32, 13.81], [2.85, 11.18, 13.81], [4.28, 12.45, 13.85], [5.71, 15.64, 14.45], [2.85, 5.1, 14.49], [4.28, 3.09, 15.06], [4.28, 8.29, 15.09], [2.85, 11.47, 15.7], [4.28, 4.87, 15.73], [4.28, 12.74, 15.73], [5.71, 14.0, 15.77], [4.28, 1.45, 16.38], [4.28, 6.65, 16.41], [5.71, 4.64, 16.98], [2.85, 9.84, 17.02], [4.28, 13.03, 17.62], [2.85, 6.42, 17.66], [2.85, 14.29, 17.66], [4.28, 15.55, 17.7], [5.71, 3.01, 18.3], [2.85, 8.2, 18.34], [4.28, 6.19, 18.9], [4.28, 11.39, 18.94], [2.85, 14.58, 19.54], [4.28, 7.97, 19.58], [4.28, 0.11, 19.58], [5.71, 1.37, 19.62], [4.28, 4.56, 20.22], [4.28, 9.75, 20.26], [5.71, 7.74, 20.82], [2.85, 12.94, 20.86], [4.28, 0.4, 21.46], [2.85, 9.53, 21.5], [2.85, 1.66, 21.5], [4.28, 2.92, 21.54], [5.71, 6.11, 22.14], [2.85, 11.31, 22.18], [4.28, 9.3, 22.74], [4.28, 14.49, 22.78], [2.85, 1.95, 23.39], [4.28, 11.08, 23.42], [4.28, 3.21, 23.42], [5.71, 4.47, 23.46], [4.28, 7.66, 24.07], [4.28, 12.86, 24.1], [0.0, 10.85, 24.67], [2.86, 0.32, 24.69], [4.27, 3.53, 25.29], [2.86, 12.63, 25.34], [2.84, 4.77, 25.35], [4.27, 6.02, 25.41], [5.7, 9.2, 25.99], [2.87, 14.41, 25.98], [4.28, 12.42, 26.59], [4.3, 1.96, 26.57], [2.83, 5.0, 27.23], [4.29, 14.23, 27.21], [4.24, 6.25, 27.29], [5.66, 7.51, 27.28], [4.3, 10.72, 27.92], [4.31, 0.29, 27.78], [0.02, 14.08, 28.42], [2.94, 3.21, 28.74], [4.18, 6.52, 29.19], [2.88, 0.28, 28.99], [2.78, 7.84, 29.19], [4.27, 9.03, 29.35], [0.13, 12.42, 29.75], [4.31, 0.16, 30.27], [3.65, 14.4, 41.0], [0.8, 14.4, 40.75], [5.56, 13.09, 38.51], [4.61, 15.71, 38.61], [3.66, 14.4, 36.24], [0.8, 14.4, 36.24], [5.6, 13.02, 34.13], [4.54, 15.72, 33.87], [3.03, 14.88, 31.31], [0.36, 14.23, 31.89], [5.55, 1.29, 41.0], [2.7, 1.29, 40.75], [1.75, 15.71, 38.51], [0.8, 2.6, 38.61], [5.56, 1.29, 36.24], [2.7, 1.29, 36.24], [1.66, 0.1, 33.94], [0.69, 2.66, 33.77], [5.58, 1.18, 31.37], [2.24, 2.59, 31.33], [3.65, 6.53, 41.0], [0.8, 6.53, 40.75], [5.56, 5.22, 38.51], [4.61, 7.84, 38.61], [3.66, 6.53, 36.24], [0.8, 6.53, 36.24], [5.45, 5.29, 33.79], [4.71, 7.93, 33.74], [4.01, 6.55, 31.17], [0.9, 7.2, 31.72], [1.75, 3.91, 41.0], [4.6, 3.91, 40.75], [3.65, 2.6, 38.51], [2.7, 5.22, 38.61], [1.75, 3.91, 36.24], [4.61, 3.91, 36.24], [3.6, 2.61, 33.85], [2.49, 5.04, 32.96], [1.33, 4.96, 30.24], [4.76, 3.83, 31.46], [5.55, 9.16, 41.0], [2.7, 9.16, 40.75], [1.75, 7.84, 38.51], [0.8, 10.46, 38.61], [5.56, 9.15, 36.24], [2.7, 9.15, 36.24], [1.96, 7.71, 34.02], [0.65, 10.24, 33.79], [5.62, 9.77, 30.61], [2.85, 9.24, 31.72], [1.75, 11.78, 41.0], [4.6, 11.78, 40.75], [3.65, 10.46, 38.51], [2.7, 13.09, 38.61], [1.75, 11.77, 36.24], [4.61, 11.77, 36.24], [3.52, 10.49, 34.05], [2.77, 13.33, 33.85], [1.67, 11.81, 31.91], [4.44, 11.85, 31.98]], "relaxed_positions_A": [[5.7, 14.41, 7.0], [1.42, 2.05, 7.36], [5.7, 5.33, 8.05], [1.43, 14.37, 8.09], [1.42, 6.5, 8.19], [5.7, 7.74, 8.16], [1.42, 11.06, 8.61], [1.43, 0.35, 8.77], [5.71, 14.15, 9.38], [5.7, 3.61, 9.23], [1.43, 6.84, 9.99], [5.7, 0.19, 10.01], [5.7, 8.09, 9.99], [1.43, 9.32, 10.03], [5.7, 12.48, 10.6], [5.7, 2.0, 10.64], [1.43, 15.73, 11.24], [1.42, 5.14, 11.24], [0.0, 8.39, 11.88], [1.42, 1.77, 11.89], [1.43, 9.63, 11.9], [2.85, 10.88, 11.94], [1.42, 14.07, 12.53], [1.43, 3.54, 12.58], [2.85, 1.54, 13.13], [0.0, 6.73, 13.17], [1.43, 9.92, 13.77], [0.0, 3.32, 13.81], [0.0, 11.18, 13.81], [1.43, 12.45, 13.85], [2.85, 15.64, 14.45], [0.0, 5.1, 14.49], [1.43, 3.09, 15.06], [1.43, 8.29, 15.09], [0.0, 11.47, 15.7], [1.43, 4.87, 15.73], [1.43, 12.74, 15.73], [2.85, 14.0, 15.77], [1.43, 1.45, 16.38], [1.43, 6.65, 16.41], [2.85, 4.64, 16.98], [0.0, 9.84, 17.02], [1.43, 13.03, 17.62], [0.0, 6.42, 17.66], [0.0, 14.29, 17.66], [1.43, 15.55, 17.7], [2.85, 3.01, 18.3], [0.0, 8.2, 18.34], [1.43, 6.19, 18.9], [1.43, 11.39, 18.94], [0.0, 14.58, 19.54], [1.43, 7.97, 19.58], [1.43, 0.11, 19.58], [2.85, 1.37, 19.62], [1.43, 4.56, 20.22], [1.43, 9.75, 20.26], [2.85, 7.74, 20.82], [0.0, 12.94, 20.86], [1.43, 0.4, 21.46], [0.0, 9.53, 21.5], [0.0, 1.66, 21.5], [1.43, 2.92, 21.54], [2.85, 6.11, 22.14], [0.0, 11.31, 22.18], [1.43, 9.3, 22.74], [1.43, 14.49, 22.78], [0.0, 1.95, 23.39], [1.43, 11.08, 23.42], [1.43, 3.21, 23.42], [2.85, 4.47, 23.46], [1.43, 7.66, 24.07], [1.43, 12.86, 24.1], [2.85, 10.84, 24.67], [0.01, 0.32, 24.7], [1.42, 3.53, 25.28], [0.0, 12.62, 25.35], [5.69, 4.77, 25.35], [1.41, 6.02, 25.38], [2.85, 9.18, 26.0], [0.01, 14.4, 25.99], [1.44, 12.41, 26.6], [1.44, 1.99, 26.6], [5.68, 4.98, 27.25], [1.44, 14.23, 27.23], [1.4, 6.25, 27.25], [2.83, 7.52, 27.31], [1.45, 10.71, 27.92], [1.44, 0.31, 27.79], [2.86, 14.14, 28.5], [0.02, 3.07, 28.87], [1.4, 6.48, 29.12], [0.02, 0.18, 29.0], [5.65, 7.7, 29.2], [1.31, 9.04, 29.27], [3.01, 12.31, 29.73], [1.43, 0.13, 30.37], [2.85, 14.41, 7.0], [4.27, 2.05, 7.36], [2.85, 5.33, 8.05], [4.28, 14.37, 8.09], [4.28, 6.5, 8.19], [2.85, 7.74, 8.16], [4.28, 11.06, 8.61], [4.28, 0.35, 8.77], [2.85, 14.15, 9.38], [2.85, 3.61, 9.23], [4.28, 6.84, 9.99], [2.85, 0.19, 10.01], [2.85, 8.09, 9.99], [4.28, 9.32, 10.03], [2.85, 12.48, 10.6], [2.85, 2.0, 10.64], [4.28, 15.73, 11.24], [4.28, 5.14, 11.24], [2.85, 8.39, 11.88], [4.28, 1.77, 11.89], [4.28, 9.63, 11.9], [0.0, 10.88, 11.94], [4.28, 14.07, 12.53], [4.28, 3.54, 12.58], [5.71, 1.54, 13.13], [2.85, 6.73, 13.17], [4.28, 9.92, 13.77], [2.85, 3.32, 13.81], [2.85, 11.18, 13.81], [4.28, 12.45, 13.85], [5.71, 15.64, 14.45], [2.85, 5.1, 14.49], [4.28, 3.09, 15.06], [4.28, 8.29, 15.09], [2.85, 11.47, 15.7], [4.28, 4.87, 15.73], [4.28, 12.74, 15.73], [5.71, 14.0, 15.77], [4.28, 1.45, 16.38], [4.28, 6.65, 16.41], [5.71, 4.64, 16.98], [2.85, 9.84, 17.02], [4.28, 13.03, 17.62], [2.85, 6.42, 17.66], [2.85, 14.29, 17.66], [4.28, 15.55, 17.7], [5.71, 3.01, 18.3], [2.85, 8.2, 18.34], [4.28, 6.19, 18.9], [4.28, 11.39, 18.94], [2.85, 14.58, 19.54], [4.28, 7.97, 19.58], [4.28, 0.11, 19.58], [5.71, 1.37, 19.62], [4.28, 4.56, 20.22], [4.28, 9.75, 20.26], [5.71, 7.74, 20.82], [2.85, 12.94, 20.86], [4.28, 0.4, 21.46], [2.85, 9.53, 21.5], [2.85, 1.66, 21.5], [4.28, 2.92, 21.54], [5.71, 6.11, 22.14], [2.85, 11.31, 22.18], [4.28, 9.3, 22.74], [4.28, 14.49, 22.78], [2.85, 1.95, 23.39], [4.28, 11.08, 23.42], [4.28, 3.21, 23.42], [5.71, 4.47, 23.46], [4.28, 7.66, 24.07], [4.28, 12.86, 24.1], [0.0, 10.84, 24.67], [2.86, 0.32, 24.7], [4.27, 3.53, 25.28], [2.86, 12.62, 25.35], [2.84, 4.77, 25.35], [4.26, 6.02, 25.41], [5.7, 9.18, 25.99], [2.87, 14.4, 26.0], [4.28, 12.41, 26.61], [4.3, 1.97, 26.59], [2.82, 4.99, 27.23], [4.29, 14.23, 27.23], [4.24, 6.24, 27.29], [5.66, 7.5, 27.29], [4.31, 10.69, 27.92], [4.3, 0.3, 27.79], [0.02, 14.1, 28.45], [2.94, 3.24, 28.75], [4.18, 6.48, 29.22], [2.87, 0.29, 29.0], [2.77, 7.81, 29.22], [4.26, 9.02, 29.33], [0.16, 12.39, 29.75], [4.31, 0.08, 30.29], [3.65, 14.38, 41.06], [0.8, 14.37, 40.81], [5.56, 13.06, 38.57], [4.61, 15.68, 38.67], [3.66, 14.37, 36.3], [0.8, 14.37, 36.3], [5.64, 12.99, 34.17], [4.55, 15.68, 33.9], [2.97, 14.77, 31.24], [0.31, 14.19, 31.9], [5.56, 1.26, 41.06], [2.7, 1.26, 40.81], [1.76, 15.68, 38.57], [0.8, 2.57, 38.67], [5.56, 1.26, 36.3], [2.71, 1.26, 36.3], [1.66, 0.05, 33.98], [0.69, 2.61, 33.79], [5.56, 1.16, 31.36], [2.21, 2.61, 31.33], [3.65, 6.51, 41.06], [0.8, 6.51, 40.81], [5.56, 5.19, 38.57], [4.61, 7.82, 38.67], [3.66, 6.5, 36.3], [0.8, 6.5, 36.3], [5.46, 5.26, 33.84], [4.72, 7.93, 33.78], [4.01, 6.52, 31.18], [0.89, 7.22, 31.76], [1.75, 3.89, 41.06], [4.61, 3.88, 40.81], [3.66, 2.57, 38.57], [2.71, 5.19, 38.67], [1.76, 3.88, 36.3], [4.61, 3.88, 36.3], [3.58, 2.58, 33.91], [2.51, 5.02, 33.05], [1.32, 4.97, 30.3], [4.73, 3.79, 31.47], [5.56, 9.13, 41.06], [2.7, 9.13, 40.81], [1.76, 7.82, 38.57], [0.8, 10.44, 38.67], [5.56, 9.13, 36.3], [2.71, 9.13, 36.3], [1.97, 7.68, 34.08], [0.66, 10.22, 33.84], [5.65, 9.73, 30.59], [2.86, 9.2, 31.72], [1.75, 11.75, 41.06], [4.61, 11.75, 40.81], [3.66, 10.44, 38.57], [2.71, 13.06, 38.67], [1.76, 11.75, 36.3], [4.61, 11.75, 36.3], [3.51, 10.48, 34.1], [2.83, 13.3, 33.88], [1.69, 11.78, 31.93], [4.47, 11.78, 31.99]], "largest_force_eV_per_A": 0.055}, "notes_on_the_results": {"warnings": ["Alone, the slab of AgCoO₂ has states deep in its gap, as a face that isn't fully reconstructed does. Its bare levels, the dipole and the work may therefore be far from a real surface's, and so may the line-up where the crystals hardly bond.", "The joined cell has rearranged, moving an atom of Mg in MgAg by 1.8 Å, and another search could end elsewhere.", "The crystals have begun to react or mix, and the values include that. These atoms have lost at least half of their shortest bonds to their own crystal, and are bonded to the other: 1 Ag of MgAg (from Mg to Ag)."]}, "run_times": ["structure search with the learned potential PET-MAD and D3 (252 atoms): 836 s on 16 vCPUs (AMD EPYC).", "r²SCAN+rVV10 potentials and edges of a bulk crystal in our DFT code (8 atoms): 4 s on 16 vCPUs (AMD EPYC).", "HSE06 band edges of a bulk crystal in our DFT code (8 atoms): 9 s on 16 vCPUs (AMD EPYC).", "r²SCAN+rVV10 relaxation of a slab in our DFT code, 5 runs (60 to 252 atoms): 41 to 2,197 s each on 16 vCPUs (AMD EPYC, Intel Xeon).", "r²SCAN+rVV10 single point of a slab in our DFT code, 2 runs (252 atoms): 282 to 448 s each on 60 vCPUs (AMD EPYC).", "r²SCAN+rVV10 single point of a slab in our DFT code, 3 runs (60 to 192 atoms): 38 to 634 s each on 16 vCPUs (AMD EPYC)."]}